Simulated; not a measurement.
{"series": "Adsorption of NHx on AlN(0001), with NH₂ on three in four of the top Al atoms and NH₃ on the rest", "what_changes": "the number of H", "about": "These values are gathered from the members' own records, and the series may have further members that aren't given here. A pair of members is compared in the methods that have both. The methods disagree on it if two put it in opposite orders, each by more than any stated margin, and it's otherwise too close to tell if one is within that margin. Signs are counted likewise. A percentage is null where the mean size is within the margin. Agreement between methods doesn't show that they're right.", "quantities": [{"quantity": "adsorption energy, in eV", "methods_and_checks": ["Plane-wave PAW DFT, with one adsorbate in a periodic slab's cell. A learned potential proposed the poses, r²SCAN+rVV10 relaxed the best, and the other functionals took its lowest structure, which they relaxed again on metals and left as it was elsewhere, so another form may be lower in them. Each value is for the lowest structure found in which the adsorbate stays whole, counted from the clean slab and the free adsorbate, and is negative for binding. A member that reacted in every start, or in effect in its lowest structure, is missing. Reactions weren't searched for and no barrier was calculated, so a member with no remark on a lower product may be only metastable too. Members can also differ in their cell, as each one's coverage shows, and unlike surfaces in their slab's thickness and in how fully they're ended."], "members": [{"member": "N", "note": "1.0 per nm²; N bonded to the surface's N at 1.41 Å, hydrogen-bonded; the search also met a lower product of a reaction, at -2.41 eV in r²SCAN+rVV10; its class is unchecked against measurements", "r²SCAN+rVV10": -0.94, "rev-vdW-DF2": -1.26, "RPBE-D3": -1.17, "HSE06-D3": -1.01, "ωB97M-V": -0.76}, {"member": "NH2", "note": "1.0 per nm²; hydrogen-bonded; its class is unchecked against measurements", "r²SCAN+rVV10": -0.23, "rev-vdW-DF2": -0.28, "RPBE-D3": -0.24, "HSE06-D3": -0.18, "ωB97M-V": -0.16}, {"member": "NH3", "note": "1.0 per nm²; hydrogen-bonded; its class is unchecked against measurements", "r²SCAN+rVV10": -0.26, "rev-vdW-DF2": -0.24, "RPBE-D3": -0.22, "HSE06-D3": -0.25, "ωB97M-V": -0.24}], "agreement": {"margin": 0.05, "all methods": {"on_each_member's_sign": {"agree": 3, "disagree": 0}, "on_each_pair's_order": {"agree": 2, "disagree": 0, "too_close_to_tell": 1}}, "rev-vdW-DF2 against r²SCAN+rVV10": {"on_each_member's_sign": {"agree": 3, "disagree": 0}, "on_each_pair's_order": {"agree": 2, "disagree": 0, "too_close_to_tell": 1}, "mean_difference": -0.117, "mean_absolute_difference_as_percent_of_the_mean_size": 27.3, "mean_absolute_difference_in_changes_between_members_as_percent_of_their_mean_size": 47.9}, "RPBE-D3 against r²SCAN+rVV10": {"on_each_member's_sign": {"agree": 3, "disagree": 0}, "on_each_pair's_order": {"agree": 2, "disagree": 0, "too_close_to_tell": 1}, "mean_difference": -0.0667, "mean_absolute_difference_as_percent_of_the_mean_size": 19.6, "mean_absolute_difference_in_changes_between_members_as_percent_of_their_mean_size": 38.0}, "HSE06-D3 against r²SCAN+rVV10": {"on_each_member's_sign": {"agree": 3, "disagree": 0}, "on_each_pair's_order": {"agree": 2, "disagree": 0, "too_close_to_tell": 1}, "mean_difference": -0.00333, "mean_absolute_difference_as_percent_of_the_mean_size": 9.1, "mean_absolute_difference_in_changes_between_members_as_percent_of_their_mean_size": 16.9}, "ωB97M-V against r²SCAN+rVV10": {"on_each_member's_sign": {"agree": 3, "disagree": 0}, "on_each_pair's_order": {"agree": 2, "disagree": 0, "too_close_to_tell": 1}, "mean_difference": 0.09, "mean_absolute_difference_as_percent_of_the_mean_size": 18.9, "mean_absolute_difference_in_changes_between_members_as_percent_of_their_mean_size": 22.5}}}]}